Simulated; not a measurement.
{"series": "Competing phases: perovskite SrHfO₃ with n times 1 Ca for Sr, with its cations in a quasi-random order, stress-free", "what_changes": "the share", "about": "These values are gathered from the members' own records, and the series may have further members that aren't given here. A pair of members is compared in the methods that have both. The methods disagree on it if two put it in opposite orders, each by more than any stated margin, and it's otherwise too close to tell if one is within that margin. Signs are counted likewise. A percentage is null where the mean size is within the margin. Agreement between methods doesn't show that they're right.", "quantities": [{"quantity": "its energy over the compounds into which it could split, in meV per formula unit", "methods_and_checks": ["DFT in VASP at 0 K, in small ordered cells, from structures that the learned potential PET-MAD proposed. Each functional has its own relaxations, but for HSE06, which is on the r²SCAN+rVV10 structures. For such cells it has no check against measurements. A doped cell is one arrangement in one shape of cell, either of which can decide the sign of a change."], "members": [{"member": "n = 2 in 8 formula units, Sr₆Ca₂Hf₈O₂₄", "note": "As the cell repeats, its added Ca atoms form endless rows of sites under 4 Å apart.", "r²SCAN+rVV10": 41.6, "PBEsol": 35.4, "LDA": 37.8, "HSE06": 37.8}, {"member": "n = 4 in 8 formula units, Sr₄Ca₄Hf₈O₂₄", "note": "As the cell repeats, its added Ca atoms form an endless network of sites under 4 Å apart. ", "r²SCAN+rVV10": 60.1, "PBEsol": 51.6, "LDA": 55.5, "HSE06": 55.2}, {"member": "n = 6 in 8 formula units, Sr₂Ca₆Hf₈O₂₄", "note": "As the cell repeats, its remaining Sr atoms form endless rows of sites under 4 Å apart.", "r²SCAN+rVV10": 41.6, "PBEsol": 35.4, "LDA": 37.9, "HSE06": 38.7}], "agreement": {"margin": 1.5, "all methods": {"on_each_member's_sign": {"agree": 3, "disagree": 0}, "on_each_pair's_order": {"agree": 2, "disagree": 0, "too_close_to_tell": 1}}, "PBEsol against r²SCAN+rVV10": {"on_each_member's_sign": {"agree": 3, "disagree": 0}, "on_each_pair's_order": {"agree": 2, "disagree": 0, "too_close_to_tell": 1}, "mean_difference": -6.97, "mean_absolute_difference_as_percent_of_the_mean_size": 14.6, "mean_absolute_difference_in_changes_between_members_as_percent_of_their_mean_size": 12.4}, "LDA against r²SCAN+rVV10": {"on_each_member's_sign": {"agree": 3, "disagree": 0}, "on_each_pair's_order": {"agree": 2, "disagree": 0, "too_close_to_tell": 1}, "mean_difference": -4.03, "mean_absolute_difference_as_percent_of_the_mean_size": 8.4, "mean_absolute_difference_in_changes_between_members_as_percent_of_their_mean_size": 4.9}, "HSE06 against r²SCAN+rVV10": {"on_each_member's_sign": {"agree": 3, "disagree": 0}, "on_each_pair's_order": {"agree": 2, "disagree": 0, "too_close_to_tell": 1}, "mean_difference": -3.87, "mean_absolute_difference_as_percent_of_the_mean_size": 8.1, "mean_absolute_difference_in_changes_between_members_as_percent_of_their_mean_size": 10.8}}}]}